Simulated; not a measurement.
{"material": "amorphous Mn₆₀B₃₁P₉", "family": "amorphous alloys with manganese", "design": {"base": "Mn", "second": "B", "second_percent": 31, "third": "P", "third_percent": 9, "fourth": null, "fourth_percent": 0}, "nominal_atomic_percent": {"B": 31.0, "Mn": 60.0, "P": 9.0}, "method": "One cell of this glass, which learned potentials quenched from the melt and DFT then relaxed. One cell's values scatter about the glass's. So fast a quench leaves more disorder than a real glass has, and the composition may really crystallise or unmix. VASP then calculated the cells in r²SCAN at one k-point, with collinear spin from a ferromagnetic start. A cell counts as relaxed if no force is over 0.15 eV/Å. A learned potential proposes how the ions follow a strain, and directions in which it slides are pinned. That can leave one cell's modulus a fifth too high. The moduli are Voigt's averages, an upper bound. Neighbours are counted within the mean of their solid-angle shells (but within 0.4 Å of the sum of their covalent radii for a pair of B or P with B, Si, P or Ge), and their means are over the atoms. The mean bond length averages each kind of bond's median. The formation energy is from the elements' crystals and molecules, whose runs had their own cutoff and k-meshes, with no correction. Manganese's is antiferromagnetic γ-Mn, which r²SCAN put 0.12 eV per atom below the one collinear state that was tried of its real form, α-Mn.", "check_against_measurements": {"summary": "No magnetisation of this sort of alloy was compared with measurement. The spins were held collinear, and each calculation started from a ferromagnet. No other arrangement was tried, so this may not be even the calculation's own lowest state. A real alloy of this sort may be non-collinear, a spin glass or not ferromagnetic at all, so its magnetisation may be far lower, and its density and stiffness may differ with that.", "properties": {}}, "caution": "Some of these results are doubtful; see the notes after them.", "atoms_in_the_cell": {"B": 31, "Mn": 60, "P": 9}, "density_g_per_cm3": 5.736, "mean_coordination": 10.94, "mean_bond_length_angstrom": 2.428, "formation_energy_ev_per_atom": -0.122, "bulk_modulus_gpa": 89.212, "shear_modulus_gpa": 53.283, "failures": ["The run was lost."], "structure_from_the_learned_potential": {"cubic_cell_side_angstrom": 10.662, "positions_angstrom": {"B": [[4.436, 9.379, 3.109], [5.021, 2.246, 2.834], [0.697, 7.36, 9.84], [7.06, 8.63, 0.794], [4.985, 4.083, 5.915], [7.591, 8.992, 4.813], [7.449, 7.805, 7.575], [4.106, 5.93, 9.228], [5.84, 6.445, 3.847], [8.169, 3.244, 7.367], [7.88, 9.962, 1.947], [6.675, 10.383, 0.531], [3.438, 6.548, 7.751], [7.218, 0.786, 9.877], [10.089, 6.887, 2.878], [5.862, 1.449, 4.253], [8.965, 9.952, 5.484], [4.521, 7.949, 4.338], [0.293, 7.81, 6.778], [9.937, 0.32, 4.357], [10.266, 6.234, 6.222], [0.668, 9.78, 3.672], [8.15, 0.113, 8.516], [9.734, 8.02, 10.147], [5.732, 8.584, 7.454], [1.852, 8.258, 6.07], [4.062, 1.355, 1.718], [8.774, 5.88, 2.225], [6.619, 0.969, 5.813], [6.264, 5.318, 5.312], [2.753, 7.31, 4.811]], "Mn": [[8.976, 7.908, 6.03], [8.039, 1.407, 1.17], [1.32, 1.124, 4.119], [10.103, 5.178, 4.23], [8.079, 4.8, 8.877], [3.886, 8.195, 6.476], [7.612, 4.644, 3.613], [8.845, 7.992, 1.543], [2.93, 3.661, 5.184], [9.386, 8.936, 3.672], [0.388, 9.773, 5.804], [1.656, 5.537, 9.015], [6.79, 1.516, 7.86], [2.485, 7.627, 0.236], [6.569, 2.895, 10.073], [10.21, 4.328, 7.39], [2.866, 10.237, 1.805], [4.71, 1.939, 6.174], [2.982, 2.812, 2.799], [9.391, 9.073, 8.157], [8.7, 9.901, 10.499], [10.016, 6.633, 8.362], [2.086, 5.554, 3.632], [10.377, 2.816, 1.139], [3.8, 4.42, 7.676], [5.385, 9.962, 5.066], [5.739, 6.315, 7.679], [8.9, 2.226, 9.325], [5.745, 0.279, 2.343], [8.88, 1.249, 6.336], [6.571, 9.433, 9.209], [4.434, 10.424, 7.88], [8.089, 6.922, 3.944], [9.438, 2.319, 3.593], [8.09, 5.538, 6.402], [2.631, 9.289, 4.288], [0.681, 9.379, 10.557], [4.989, 8.89, 0.792], [4.918, 0.729, 10.46], [6.435, 8.541, 3.105], [7.304, 9.856, 6.751], [5.989, 5.145, 10.015], [6.194, 3.867, 7.711], [0.884, 8.29, 2.172], [7.774, 7.224, 9.744], [5.094, 4.21, 3.763], [0.527, 7.498, 4.604], [10.281, 6.185, 0.615], [8.158, 4.287, 0.906], [4.256, 6.003, 5.4], [1.871, 8.165, 8.253], [1.781, 6.076, 6.418], [6.913, 3.047, 5.473], [6.636, 6.493, 1.666], [10.023, 0.031, 2.132], [6.348, 7.563, 5.651], [4.372, 8.038, 9.028], [7.738, 0.342, 3.962], [3.799, 0.883, 3.881], [7.015, 2.638, 2.77]], "P": [[0.846, 3.406, 3.341], [3.028, 0.132, 5.947], [4.664, 2.285, 8.616], [3.112, 9.751, 9.998], [4.523, 6.621, 0.435], [1.706, 3.815, 7.137], [9.157, 3.488, 5.519], [10.396, 0.809, 10.643], [10.128, 4.33, 9.836]]}}, "structure_relaxed_by_dft": {"cubic_cell_side_angstrom": 10.422, "positions_angstrom": {"B": [[4.33, 9.202, 3.054], [4.644, 2.799, 4.156], [0.768, 7.015, 9.656], [6.929, 8.382, 0.848], [4.768, 3.984, 5.505], [7.48, 8.84, 4.724], [7.302, 7.7, 7.458], [3.46, 6.032, 8.84], [5.718, 6.514, 3.831], [7.863, 3.195, 7.182], [7.778, 9.67, 1.904], [6.565, 10.101, 0.505], [3.438, 6.478, 7.224], [7.062, 0.762, 9.669], [10.01, 6.677, 2.81], [5.703, 1.342, 4.224], [8.829, 9.795, 5.358], [4.476, 7.833, 4.254], [0.295, 7.565, 6.661], [9.786, 0.323, 4.242], [9.923, 6.058, 6.031], [0.704, 9.599, 3.554], [7.998, 0.13, 8.345], [9.575, 7.744, 9.953], [5.589, 8.575, 7.21], [1.788, 7.966, 5.943], [4.21, 1.457, 1.596], [8.75, 5.682, 2.214], [6.485, 0.984, 5.744], [6.109, 5.271, 5.161], [2.661, 7.136, 4.661]], "Mn": [[8.829, 7.819, 5.974], [7.921, 1.391, 1.225], [1.353, 1.183, 3.988], [10.112, 4.944, 4.14], [7.624, 4.597, 8.889], [3.729, 8.245, 6.284], [7.51, 4.405, 3.44], [8.737, 7.748, 1.511], [2.697, 3.609, 4.825], [9.245, 8.757, 3.627], [0.552, 9.643, 5.753], [1.532, 4.999, 8.973], [6.577, 1.526, 7.722], [2.646, 6.838, 0.205], [6.222, 2.726, 10.128], [9.929, 4.094, 7.15], [2.682, 10.236, 1.652], [4.524, 1.919, 6.096], [3.316, 3.2, 2.205], [9.345, 8.953, 8.025], [8.57, 9.686, 10.285], [9.771, 6.387, 8.204], [2.122, 5.716, 3.025], [0.182, 2.784, 0.927], [3.591, 4.419, 7.367], [5.266, 9.795, 5.018], [5.613, 6.328, 7.613], [8.772, 2.126, 9.105], [5.637, 0.122, 2.248], [8.757, 1.311, 6.241], [6.44, 9.19, 9.011], [4.248, 10.324, 7.709], [8.047, 6.675, 3.957], [9.342, 2.329, 3.314], [7.833, 5.465, 6.409], [2.611, 9.097, 4.137], [0.773, 9.082, 10.135], [4.781, 8.394, 0.851], [4.727, 0.597, 10.199], [6.353, 8.353, 3.059], [7.219, 9.699, 6.62], [5.055, 5.069, 9.837], [5.882, 3.854, 7.386], [1.033, 8.07, 2.085], [7.572, 7.05, 9.614], [4.995, 4.651, 3.427], [0.473, 7.308, 4.519], [10.293, 5.902, 0.707], [8.13, 4.03, 1.004], [4.162, 5.976, 5.332], [1.886, 7.763, 8.093], [1.613, 5.733, 6.141], [6.643, 3.003, 5.206], [6.477, 6.177, 1.673], [9.952, 0.029, 1.998], [6.256, 7.466, 5.587], [4.238, 7.958, 8.702], [7.598, 0.406, 3.839], [3.77, 1.017, 3.654], [5.986, 2.606, 2.455]], "P": [[1.099, 3.369, 3.062], [2.95, 0.225, 5.751], [4.486, 2.304, 8.459], [3.008, 9.405, 9.792], [4.061, 5.513, 1.546], [1.635, 3.449, 6.998], [8.842, 3.406, 5.296], [10.365, 0.747, 10.256], [9.8, 4.217, 9.563]]}}, "notes_on_the_results": {"known_limit": "This method's moduli of metallic glasses are probably too high for r²SCAN, because DFT's stresses are taken along the ions' moves that a learned potential proposes. "}, "run_times": ["melt and quench on the learned potential PET-OMat-S 1.0 (with VASP's single points, to correct its pressure), 4 runs (100 atoms): 3,301 to 4,959 s each on 16 vCPUs (AMD EPYC).", "r²SCAN relaxation in VASP, 3 runs (100 atoms): 10,008 to 28,170 s each on 16 vCPUs (AMD EPYC, Intel Xeon).", "r²SCAN elastic constants in VASP, with no result: 979 s on 16 vCPUs (Intel Xeon).", "r²SCAN elastic constants in VASP (100 atoms): 19,232 s on 16 vCPUs (AMD EPYC).", "r²SCAN relaxation in VASP, with no result as it passed its time limit: 39,604 s on 16 vCPUs (AMD EPYC)."]}